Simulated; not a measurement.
{"material": "Pm-3m YAg(100) on P-3m1 Hf₂N₂S(01-11)", "family": "metals on semiconductors and insulators", "design": {"substrate": "Hf2N2S", "film": "YAg", "fit": 1}, "method": "One abrupt interface between two stoichiometric slabs in vacuum, at 0 K, with the film strained to the substrate. Indices are on the axes of each space group's standard setting. Each crystal was relaxed beforehand in r²SCAN+rVV10 in VASP. The learned potential PET-MAD ranked its faces and endings, and with D3 chose the arrangement, and but for magnetic metals and some other magnets set the film's thinning and inner displacements and each slab's far face, which DFT holds as they are. r²SCAN+rVV10 in our DFT code (PAW, 480 eV, dipole correction) relaxed up to 6 Å on each side of the interface, and the same atoms of each slab alone, for up to three pairs of endings. The values are those of the pair with the highest work of separation less the cost of its two cuts, which is the potential's less what the bare slabs gain in DFT. Band edges are those of the unstrained bulk crystals in HSE06, plus any spin–orbit shift from r²SCAN in VASP, lined up by the atoms' potentials in each slab's middle, and followed to the interface along any field there.", "check_against_measurements": {"summary": "The barriers were compared with published measurements on 249 pairs, whatever face was measured and with a pair's two barriers related by its measured gap, and were 0.45 eV off for electrons and 0.53 for holes (root mean square), with the largest misses on wide gaps. Their differences between two substrates under one metal beat predicting none, though for electrons only narrowly without the gaps of over 5 eV, but those between two metals on one substrate didn't: they were 0.44 eV off against 0.38, though 70% of those measured at 0.2 eV or more had the right sign. The works were compared with those of 62 pairs, mostly from liquid drops on ceramics or glass and then raised by 28% (the median by which the solid metals' calculated surface energies exceed their liquids' measured surface tensions), and were 0.76 J/m² too high on average, most of all on nitrides, SiC and diamond, and their differences were worse than predicting none (1.04 against 0.54 J/m²). The dipole is unchecked. Where two metals' barriers were calculated to differ by 0.65 eV or more, the measured difference was typically a third of that, so a ranking of metals is the calculation's, and may not hold in real contacts. The 25 electron barriers that were calculated at 0.6 eV or less, with 1.5 eV or more for holes, were 0.5 eV too low on average. About a fifth of the library was added after this comparison: most of its magnets, ordered alloys and semimetals, every crystal of over 24 atoms, and those with Pr, Nd or a noble gas. Eleven electron barriers with those metals, seven of them Cr's, were then 0.77 eV off, or 0.43 without Cr on BN, which was 2.2 eV too low. Three more were stopped unfinished.", "properties": {"electron barrier": {"bar": "missed, with an error in a change of substrate of 0.63 eV, against a bar of 0.40 and 1.31 for predicting no change", "least_change_taken_as_resolved": "0.65 eV"}, "hole barrier": {"bar": "missed, with an error in a change of substrate of 0.80 eV, against a bar of 0.40 and 1.71 for predicting no change", "least_change_taken_as_resolved": "0.8 eV"}}, "failed": {"a barrier's change between two metals on one substrate": "an error of 0.44 eV, against a bar of 0.40 and 0.38 for predicting no change", "work of separation": "an error in a change of 1.04 J/m², against a bar of 0.45 and 0.54 for predicting no change"}}, "known_limit": "Against measurements of liquid metals on crystals with a gap, this method's works of separation did worse than predicting no change. They are those of ideal, clean faces, and can be many times the measured ones, above all on diamond, SiC and nitrides.", "warnings": ["Nothing tests how far the two crystals would react in time, or whether this interface could be grown. Other faces, endings or oxygen contents can give very different values."], "caution": "Some of these results are doubtful; see the notes after them.", "substrate": {"formula": "Hf2N2S", "space_group": "P-3m1", "lattice_lengths_A": [3.571, 3.571, 6.394], "face": "(01-11)", "cells_in_the_ending": 1, "outer_planes_before_relaxing": "N, Hf₂S at 0.8 Å, N at 1.7 Å, N at 2.8 Å", "on_the_relaxed_bare_face": "each element's outermost atom lies at a depth of 0.0 Å for N, 0.6 Å for S and 0.7 Å for Hf", "hse06_gap_eV": 1.75, "r2scan_rvv10_gap_without_spin_orbit_coupling_eV": 1.18, "spin_orbit_coupling_included": true, "bare_ionisation_energy_eV": 5.6, "bare_electron_affinity_eV": 3.85}, "film": {"formula": "YAg", "space_group": "Pm-3m", "lattice_lengths_A": [3.61, 3.61, 3.61], "face": "(100)", "cells_in_the_ending": 1, "outer_planes_before_relaxing": "Y, Ag at 1.8 Å", "on_the_relaxed_bare_face": "each element's outermost atom lies at a depth of 0.0 Å for Y and 1.7 Å for Ag", "note": "The lattice lengths are the unstrained crystal's, and the bare levels the strained film's.", "bare_work_function_eV": 3.47}, "fit": "4 cells of YAg(100) on 2 of Hf₂N₂S(01-11), with [010] along [2-1-10], in 50.7 Å² and 112 atoms; the film is strained by −1.1% and −1.6% in the plane and +1.6% along its normal", "values": {"electron_barrier_eV": 0.11, "hole_barrier_eV": 1.64, "work_of_separation_J_per_m2": 2.15, "shortest_distance_across_A": 2.2, "interface_dipole_eV": -0.49}, "standard_errors": {"electron_barrier_eV": 0.2, "hole_barrier_eV": 0.2, "interface_dipole_eV": 0.2}, "definitions": {"electron_barrier_eV": "The substrate's conduction edge less the Fermi level.", "hole_barrier_eV": "The Fermi level less the substrate's valence edge.", "work_of_separation_J_per_m2": "The energy to part the interface into two relaxed slabs, with the film still strained.", "shortest_distance_across_A": "The shortest distance between an atom of the substrate and one of the film.", "interface_dipole_eV": "How far joining raises the film's levels against the substrate's, from where a common vacuum level puts them.", "standard_errors": "Rough allowances for tied endings, a field in a slab, charge in r²SCAN's bands or a semimetal's gap on the k-mesh. They aren't statistical, and leave out the method's own error."}, "search": ["the learned potential PET-MAD, with D3's dispersion, relaxed 32 placings of 2 pairs of endings, and has a work of separation of 2.17 J/m² for this one", "Hf₂N₂S ends, before relaxing and in one cell of its face, in N, Hf₂S at 0.8 Å, N at 1.7 Å, N at 2.8 Å", "YAg ends, before relaxing and in one cell of its face, in Y, Ag at 1.8 Å"], "other_endings": ["in the same DFT with YAg ending in Ag, Y at 1.8 Å, which ranks 0.92 J/m² behind: electron barrier 0.41 eV, hole barrier 1.34 eV, dipole −0.24 eV and work of separation 1.22 J/m², with a bare work function of 4.02 eV for YAg and Ag–N nearest across (its joined cell's furthest atom, of Y, moved 0.96 Å)"], "bonding": "shortest distance across 2.20 Å (Y–N, the film's atom first); contacts within 1.17 times their covalent radii and 0.7 Å of both atoms' shortest: Y–N 5.9 per nm² at 2.20–2.50 Å, Y–S 5.9 per nm² at 2.69–2.89 Å, Y–Hf 5.9 per nm² at 3.03–3.50 Å", "structure": {"cell_A": [[3.571, 0.0, 0.0], [0.0, 14.205, 0.0], [0.0, 0.0, 50.4]], "symbols": "N Hf S Hf N N Hf S Hf N N Hf S Hf N N Hf S Hf N N Hf S Hf N N Hf S Hf N N Hf S Hf N N Hf S Hf N N Hf S Hf N N Hf S Hf N N Hf S Hf N N Hf S Hf N N Hf S Hf N N Hf S Hf N N Hf S Hf N N Hf S Hf N Ag Y Ag Y Ag Y Ag Y Ag Y Ag Y Ag Y Ag Y Ag Y Ag Y Ag Y Ag Y Ag Y Ag Y Ag Y Ag Y", "substrate_atoms": 80, "positions_from_the_learned_potential_A": [[3.56, 5.53, 7.3], [1.78, 4.67, 7.97], [0.0, 2.26, 7.93], [1.78, 0.23, 8.32], [1.78, 6.5, 9.05], [1.79, 4.0, 9.99], [0.0, 3.12, 10.72], [1.78, 1.0, 10.91], [1.79, 5.91, 11.03], [0.0, 5.05, 11.71], [3.57, 2.63, 12.81], [1.79, 1.78, 13.55], [1.79, 6.73, 13.65], [3.57, 4.58, 13.76], [1.79, 3.73, 14.49], [1.79, 1.28, 15.6], [0.0, 0.44, 16.33], [3.57, 5.39, 16.44], [1.79, 3.23, 16.54], [0.0, 2.38, 17.27], [1.79, 7.04, 18.38], [0.0, 6.19, 19.12], [1.79, 4.04, 19.22], [3.57, 1.89, 19.32], [1.79, 1.04, 20.06], [3.57, 5.69, 21.17], [1.79, 4.84, 21.9], [0.0, 2.69, 22.0], [1.79, 0.54, 22.11], [1.79, 6.79, 22.84], [1.79, 4.35, 23.95], [0.0, 3.5, 24.64], [1.79, 1.31, 24.86], [1.79, 6.3, 24.88], [0.0, 5.44, 25.6], [0.0, 2.99, 26.7], [1.79, 2.19, 27.42], [0.01, 14.19, 27.95], [0.0, 4.91, 27.64], [1.79, 4.09, 28.43], [1.78, 12.63, 7.3], [3.57, 11.77, 7.97], [1.79, 9.37, 7.93], [3.56, 7.33, 8.32], [3.56, 13.6, 9.05], [0.0, 11.1, 9.99], [1.79, 10.23, 10.72], [3.57, 8.1, 10.91], [0.0, 13.02, 11.03], [1.79, 12.16, 11.71], [1.79, 9.73, 12.81], [0.0, 8.88, 13.55], [0.0, 13.83, 13.65], [1.79, 11.68, 13.76], [0.0, 10.83, 14.49], [3.57, 8.39, 15.6], [1.79, 7.54, 16.33], [1.79, 12.49, 16.44], [3.57, 10.34, 16.54], [1.79, 9.49, 17.27], [3.57, 14.14, 18.38], [1.79, 13.29, 19.12], [3.57, 11.14, 19.22], [1.79, 8.99, 19.32], [0.0, 8.14, 20.06], [1.79, 12.8, 21.17], [0.0, 11.95, 21.9], [1.79, 9.8, 22.0], [3.57, 7.64, 22.11], [0.0, 13.9, 22.84], [0.0, 11.46, 23.96], [1.79, 10.58, 24.66], [0.0, 8.45, 24.82], [0.0, 13.39, 24.87], [1.79, 12.57, 25.64], [1.78, 10.09, 26.72], [0.0, 9.24, 27.53], [1.79, 7.1, 27.56], [1.78, 11.95, 27.62], [3.57, 11.1, 28.64], [0.01, 5.39, 43.1], [1.79, 7.16, 41.35], [0.01, 5.39, 39.5], [1.79, 7.16, 37.69], [0.0, 5.38, 35.86], [1.79, 7.15, 34.03], [0.0, 5.49, 32.11], [1.79, 7.22, 30.25], [0.01, 1.84, 43.1], [1.79, 3.61, 41.35], [0.01, 1.84, 39.5], [1.79, 3.61, 37.69], [0.0, 1.83, 35.86], [1.8, 3.62, 34.07], [0.01, 1.71, 32.25], [1.79, 3.58, 30.56], [0.01, 12.49, 43.1], [1.79, 0.06, 41.35], [0.01, 12.49, 39.5], [1.79, 0.06, 37.69], [0.0, 12.49, 35.86], [1.79, 0.05, 34.04], [0.01, 12.58, 32.18], [1.8, 0.14, 30.25], [0.01, 8.94, 43.1], [1.79, 10.71, 41.35], [0.01, 8.94, 39.5], [1.79, 10.71, 37.69], [0.0, 8.94, 35.86], [1.79, 10.71, 34.0], [0.0, 8.87, 32.22], [1.79, 10.65, 30.36]], "relaxed_positions_A": [[3.56, 5.53, 7.3], [1.78, 4.67, 7.97], [0.0, 2.26, 7.93], [1.78, 0.23, 8.32], [1.78, 6.5, 9.05], [1.79, 4.0, 9.99], [0.0, 3.12, 10.72], [1.78, 1.0, 10.91], [1.79, 5.91, 11.03], [0.0, 5.05, 11.71], [3.57, 2.63, 12.81], [1.79, 1.78, 13.55], [1.79, 6.73, 13.65], [3.57, 4.58, 13.76], [1.79, 3.73, 14.49], [1.79, 1.28, 15.6], [0.0, 0.44, 16.33], [3.57, 5.39, 16.44], [1.79, 3.23, 16.54], [0.0, 2.38, 17.27], [1.79, 7.04, 18.38], [0.0, 6.19, 19.12], [1.79, 4.04, 19.22], [3.57, 1.89, 19.32], [1.79, 1.04, 20.06], [3.57, 5.69, 21.17], [1.79, 4.84, 21.9], [0.0, 2.69, 22.0], [1.79, 0.54, 22.11], [1.79, 6.79, 22.84], [1.79, 4.35, 23.94], [0.0, 3.5, 24.66], [1.79, 1.32, 24.83], [1.79, 6.3, 24.89], [0.0, 5.45, 25.62], [0.0, 2.99, 26.7], [1.79, 2.19, 27.44], [0.0, 14.18, 27.95], [0.0, 4.91, 27.66], [1.79, 4.07, 28.41], [1.78, 12.63, 7.3], [3.57, 11.77, 7.97], [1.79, 9.37, 7.93], [3.56, 7.33, 8.32], [3.56, 13.6, 9.05], [0.0, 11.1, 9.99], [1.79, 10.23, 10.72], [3.57, 8.1, 10.91], [0.0, 13.02, 11.03], [1.79, 12.16, 11.71], [1.79, 9.73, 12.81], [0.0, 8.88, 13.55], [0.0, 13.83, 13.65], [1.79, 11.68, 13.76], [0.0, 10.83, 14.49], [3.57, 8.39, 15.6], [1.79, 7.54, 16.33], [1.79, 12.49, 16.44], [3.57, 10.34, 16.54], [1.79, 9.49, 17.27], [3.57, 14.14, 18.38], [1.79, 13.29, 19.12], [3.57, 11.14, 19.22], [1.79, 8.99, 19.32], [0.0, 8.14, 20.06], [1.79, 12.8, 21.17], [0.0, 11.95, 21.9], [1.79, 9.8, 22.0], [3.57, 7.64, 22.11], [0.0, 13.9, 22.84], [0.0, 11.45, 23.95], [1.79, 10.59, 24.68], [0.0, 8.45, 24.81], [0.0, 13.39, 24.88], [1.79, 12.57, 25.64], [1.79, 10.1, 26.74], [0.0, 9.28, 27.55], [1.79, 7.11, 27.62], [1.79, 11.99, 27.62], [3.57, 11.07, 28.65], [0.01, 5.39, 43.12], [1.79, 7.16, 41.36], [0.01, 5.39, 39.52], [1.79, 7.17, 37.71], [0.0, 5.39, 35.87], [1.79, 7.16, 34.04], [0.0, 5.55, 32.1], [1.79, 7.24, 30.31], [0.01, 1.84, 43.12], [1.79, 3.61, 41.36], [0.01, 1.84, 39.52], [1.79, 3.61, 37.71], [0.0, 1.84, 35.87], [1.79, 3.62, 34.05], [0.0, 1.7, 32.24], [1.79, 3.63, 30.56], [0.01, 12.49, 43.12], [1.79, 0.06, 41.36], [0.01, 12.5, 39.52], [1.79, 0.06, 37.71], [0.0, 12.49, 35.87], [1.79, 0.06, 34.05], [0.0, 12.62, 32.23], [1.79, 0.13, 30.22], [0.01, 8.94, 43.12], [1.79, 10.71, 41.36], [0.01, 8.94, 39.52], [1.79, 10.72, 37.71], [0.0, 8.94, 35.87], [1.79, 10.73, 34.0], [0.0, 8.87, 32.22], [1.79, 10.7, 30.36]], "largest_force_eV_per_A": 0.049}, "notes_on_the_results": {"warnings": ["The Fermi level has reached r²SCAN's own conduction band, whose carriers hold it back, so the barriers are less sure. The edges are read just behind the relaxed atoms."]}, "run_times": ["structure search with the learned potential PET-MAD and D3 (112 atoms): 184 s on 16 vCPUs (AMD EPYC).", "r²SCAN+rVV10 potentials and edges of a bulk crystal in our DFT code (5 atoms): 5 s on 16 vCPUs (AMD EPYC).", "HSE06 band edges of a bulk crystal in our DFT code (5 atoms): 7 s on 16 vCPUs (AMD EPYC).", "r²SCAN+rVV10 relaxation of a slab in our DFT code, 3 runs (80 to 112 atoms): 270 to 809 s each on 16 vCPUs (AMD EPYC, Intel Xeon).", "r²SCAN+rVV10 single point of a slab in our DFT code, 4 runs (32 to 112 atoms): 37 to 388 s each on 16 vCPUs (AMD EPYC, Intel Xeon).", "r²SCAN+rVV10 relaxation of a slab in our DFT code, 2 runs (32 atoms): 48 to 123 s each on 16 vCPUs (AMD EPYC).", "r²SCAN+rVV10 single point of a slab in our DFT code (32 atoms): 57 s on 16 vCPUs (AMD EPYC)."]}